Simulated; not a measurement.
{"reaction": "Sc(Me-amd)Cp2 + OH → Sc(CH3NC(CH3)NCH2)Cp2 + H2O", "what": "Abstraction in the gas: OH takes H from C.", "abbreviations": {"Me-amd": "N,N'-dimethylacetamidinate, C4H9N2", "Cp": "cyclopentadienyl, C5H5"}, "about": "One reaction of two uncharged molecules in the gas. The first is a precursor for atomic layer or chemical vapour deposition, a fragment of one or the product of its earlier exchanges, and the other a co-reactant, etchant, by-product or radical that it may meet. Such reactions run where doses overlap, and are only analogues of those on a surface. The reaction was listed by rule, so the same pair may react faster in another way, and its molecules may never have been made. Each is taken as a monomer, though some, such as BH3 and many of Al's, dimerise. Formulas show which atoms are joined, and no multiple bonds.", "method": {"program": "PySCF 2.15.1, in Gaussian basis sets with density fitting. Elements beyond Kr have scalar-relativistic core potentials, and lighter ones no relativity.", "search": "The learned potential OrbMol-v2 searched each molecule's shapes, conformers and spins. It sought the path from random guesses with the bonds half made, and by drawing the free molecules together, and followed each saddle down on both sides. Isomers of one complex are taken to interconvert freely.", "structures": "The lowest few forms of each molecule and the lowest path's saddles were relaxed in ωB97X-D3(BJ), in def2-TZVP with def2-SVP on C and H. So were that path's intermediates, and the reactants' complex and the deepest one where the potential binds them by over 34 kJ/mol, in one whole spin. That functional also gave the harmonic vibrations (by finite differences), the dipoles, the Mayer bond orders and the Hirshfeld charges, whose free atoms are spherical, spin-restricted Hartree–Fock ones.", "energies": "Single points on those structures in def2-TZVPD, with no counterpoise correction. ωB97M-V is the main method, and each molecule has the spin that is lowest in it. Open shells are unrestricted, and so is a singlet saddle, pair's complex or molecule with a partly filled d shell, where ωB97X-D3(BJ) finds that lower. Those states were tested for stability only in that functional, from which the others start. The d⁰ molecules of Cr, Ru and Os were tested too, unless a doubt says otherwise, but are taken as open shells only where all four functionals prefer that by 8 kJ/mol or more, since exact exchange favours it. Other singlet molecules are restricted and untested. r²SCAN has no exact exchange, and usually puts barriers too low. Spin–orbit coupling is left out, but for the levels of free O, OH and halogen atoms, which are from separate first-order PBE0 runs in our DFT code.", "thermal_terms": "Ideal gases at 1 bar, of rigid rotors with unscaled harmonic vibrations, each in one conformer. The entropy of modes under about 100 cm⁻¹ is damped by Grimme's formula. All the methods share these terms.", "rates": "Transition-state theory from the free reactants over each saddle, with Eckart's tunnelling. That is in series with their meeting, as hard spheres 5 Å across, and with the products' parting, by detailed balance with such a meeting (or for a single product, with its falling apart at kT/h). They're forward rates, in the limit of high pressure, with any complex in a steady state. An error of 10 kJ/mol changes one eightfold at 300 °C. The shared entropies' error can be tenfold too, and isn't in the spread."}, "known_errors": ["Against measurements on small molecules, ωB97M-V missed three of our five marks. Its reaction enthalpies are off by 7 kJ/mol on average (8%) in 27 cases with no transition metal, which passed, and by 20 (24%) in 14 with one, which missed. Its 16 rates of abstraction are off threefold on average, which passed. Its 12 other rates are off twentyfold, and their changes between like cases by 106%, which missed. The worst are its only two of transition metals: Ti(NMe2)4 with NH3 is ten million times too slow, for no known reason, and Fe(CO)4 with H2, which changes spin, 20,000 times too fast. Its 20 activation energies are off by 7 kJ/mol (42%), which missed. In that order CCSD(T), which lacks that Ti case, is off by 6%, 16%, elevenfold, eightfold and 21%. Four more cases have no calculated rate. Nearly all the rates are of silanes and germanes, and none is of Mo, W, Ru, Rh or Ir, nor of an exchange between centres, a silylation, an addition to an oxo or a transfer of O.", "In 47 random cases with a rate, most of them small, a separate search from other random starts gave one over ten times higher in 1 (2%), by 300,000 times, and over ten times lower in 2.", "DFT refines only the potential's lowest saddle for a stage, unless that fails. "], "molecules": {"Sc(Me-amd)Cp2": {"spin": "singlet", "reacting_bonds": ["C–H 1.11 Å, order 0.94"], "charges_e": ["Sc +0.42", "C -0.06"], "dipole_D": 2.59, "symmetry_number": 1}, "OH": {"spin": "doublet", "dipole_D": 1.75, "symmetry_number": 1}, "Sc(CH3NC(CH3)NCH2)Cp2": {"spin": "doublet", "charges_e": ["Sc +0.42"], "dipole_D": 2.04, "symmetry_number": 1}, "H2O": {"spin": "singlet", "reacting_bonds": ["O–H 0.96 Å, order 1.00"], "dipole_D": 2.05, "symmetry_number": 2}}, "reaction_enthalpy_at_298_K_kJ_mol": {"ωB97M-V": -132.8, "PW6B95-D3(BJ)": -139.6, "PBE0-D3(BJ)": -137.4, "r²SCAN-D4": -142.4, "range": "9.6 kJ/mol, 7% of their mean size", "signs": "agree"}, "of_which_zero_point_kJ_mol": -1.3, "reaction_entropy_at_298_K_J_mol_K": -2.5, "ωB97M-V_reaction_free_energy_at_1_bar_kJ_mol": {"100 °C": -132.3, "200 °C": -132.8, "300 °C": -133.4, "400 °C": -134.2}, "paths": [{"whole_spin": "doublet", "tries": 88, "path": "The lowest found. A lower one may exist.", "stages": [{"no_barrier": "On the potential the free reactants can fall together into the products' complex with no barrier. ωB97X-D3(BJ) single points at 18 places on that approach, from +6 to -138 kJ/mol over those molecules in their lowest spins, show none over 4 kJ/mol, though one between two of them wouldn't show, and that functional and basis tend to bind more than ωB97M-V does."}], "lowest_complexes_found": [{"what": "the reactants' complex", "enthalpy_over_the_free_reactants_at_298_K_kJ_mol": {"ωB97M-V": -137.9, "PW6B95-D3(BJ)": -132.6, "PBE0-D3(BJ)": -131.7, "r²SCAN-D4": -142.8, "range": "11.1 kJ/mol, 8% of their mean size", "signs": "agree"}, "entropy_at_298_K_J_mol_K": -103.0, "parting": ["C–H 1.10 Å, order 0.96"], "forming": ["O–H 3.99 Å, order 0.00"], "other_bonds_between_the_two": ["Sc–O 1.90 Å, order 0.93"], "charge_on_the_first_reactants_atoms_e": 0.29, "spin_on_them": 1.0}]}], "rates": {"no_saddle": "The methods enter only by the reaction's free energy, so their agreement says nothing of the rate's error.", "°C": [100, 200, 300, 400], "log10_rate_constant_cm3_per_molecule_and_s": {"hard spheres": [-9.3, -9.2, -9.2, -9.1]}, "ωB97M-V_log10_chance_per_collision": [0.0, 0.0, 0.0, 0.0], "ωB97M-V_limited_at_300_°C_by": "the reactants' meeting, so this is only a ceiling, and the need to line up can make the real rate far lower"}, "run_times": ["search over shapes, conformers and spins, with the learned potential OrbMol-v2, 2 runs (35 to 36 atoms): 279 to 373 s each on 16 vCPUs (AMD EPYC).", "ωB97X-D3(BJ) relaxations and vibrations, and single points in four functionals, in PySCF, 2 runs (35 to 36 atoms): 10,709 to 16,741 s each on 16 vCPUs (AMD EPYC, Intel Xeon).", "search over shapes, conformers and spins, with the learned potential OrbMol-v2, 2 runs (2 to 3 atoms): 9 to 13 s each on 4 vCPUs (Intel Xeon).", "ωB97X-D3(BJ) relaxations and vibrations, and single points in four functionals, in PySCF, 2 runs (2 to 3 atoms): 7 to 18 s each on 4 vCPUs (AMD EPYC).", "search for a reaction's path, with the learned potential OrbMol-v2 (38 atoms): 3,374 s on 16 vCPUs (AMD EPYC).", "ωB97X-D3(BJ) single points along a path, in PySCF (38 atoms): 6,631 s on 32 vCPUs (AMD EPYC).", "ωB97X-D3(BJ) relaxation of a complex, its vibrations, and single points in four functionals, in PySCF (38 atoms): 14,168 s on 32 vCPUs (AMD EPYC)."]}